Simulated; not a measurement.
{"material": "Pm-3m HoRh(110) on Cmcm InBr(010)", "family": "metals on semiconductors and insulators", "design": {"substrate": "InBr", "film": "HoRh", "fit": 1}, "method": "One abrupt interface between two stoichiometric slabs in vacuum, at 0 K, with the film strained to the substrate. Indices are on the axes of each space group's standard setting. Each crystal was relaxed beforehand in r²SCAN+rVV10 in VASP. The learned potential PET-MAD ranked its faces and endings, and with D3 chose the arrangement, and but for magnetic metals and some other magnets set the film's thinning and inner displacements and each slab's far face, which DFT holds as they are. r²SCAN+rVV10 in our DFT code (PAW, 480 eV, dipole correction) relaxed up to 6 Å on each side of the interface, and the same atoms of each slab alone, for up to three pairs of endings. The values are those of the pair with the highest work of separation less the cost of its two cuts, which is the potential's less what the bare slabs gain in DFT. Band edges are those of the unstrained bulk crystals in HSE06, plus any spin–orbit shift from r²SCAN in VASP, lined up by the atoms' potentials in each slab's middle, and followed to the interface along any field there.", "check_against_measurements": {"summary": "The barriers were compared with published measurements on 249 pairs, whatever face was measured and with a pair's two barriers related by its measured gap, and were 0.45 eV off for electrons and 0.53 for holes (root mean square), with the largest misses on wide gaps. Their differences between two substrates under one metal beat predicting none, though for electrons only narrowly without the gaps of over 5 eV, but those between two metals on one substrate didn't: they were 0.44 eV off against 0.38, though 70% of those measured at 0.2 eV or more had the right sign. The works were compared with those of 62 pairs, mostly from liquid drops on ceramics or glass and then raised by 28% (the median by which the solid metals' calculated surface energies exceed their liquids' measured surface tensions), and were 0.76 J/m² too high on average, most of all on nitrides, SiC and diamond, and their differences were worse than predicting none (1.04 against 0.54 J/m²). The dipole is unchecked. Where two metals' barriers were calculated to differ by 0.65 eV or more, the measured difference was typically a third of that, so a ranking of metals is the calculation's, and may not hold in real contacts. The 25 electron barriers that were calculated at 0.6 eV or less, with 1.5 eV or more for holes, were 0.5 eV too low on average. About a fifth of the library was added after this comparison: most of its magnets, ordered alloys and semimetals, every crystal of over 24 atoms, and those with Pr, Nd or a noble gas. Eleven electron barriers with those metals, seven of them Cr's, were then 0.77 eV off, or 0.43 without Cr on BN, which was 2.2 eV too low. Three more were stopped unfinished.", "properties": {"electron barrier": {"bar": "missed, with an error in a change of substrate of 0.63 eV, against a bar of 0.40 and 1.31 for predicting no change", "least_change_taken_as_resolved": "0.65 eV"}, "hole barrier": {"bar": "missed, with an error in a change of substrate of 0.80 eV, against a bar of 0.40 and 1.71 for predicting no change", "least_change_taken_as_resolved": "0.8 eV"}}, "failed": {"a barrier's change between two metals on one substrate": "an error of 0.44 eV, against a bar of 0.40 and 0.38 for predicting no change", "work of separation": "an error in a change of 1.04 J/m², against a bar of 0.45 and 0.54 for predicting no change"}}, "known_limit": "Against measurements of liquid metals on crystals with a gap, this method's works of separation did worse than predicting no change. They are those of ideal, clean faces, and can be many times the measured ones, above all on diamond, SiC and nitrides. Where our DFT code holds a lanthanide's 4f shell in the core, it uses pslibrary's PAW files with an added f projector. That projector was set by agreement with VASP, so a repeat in VASP isn't wholly independent. Our DFT code often warns that a k-mesh, which is shifted off Γ, lacks the crystal's symmetry. For 107 bulk crystals with that warning, the HSE06 gaps were within 0.1 eV of VASP's. Its effect on the slabs is untested.", "warnings": ["The 4f electrons of Ho are held in the core, as for a trivalent atom, by pslibrary's PAW files with an added f projector that was set by agreement with VASP.", "Nothing tests how far the two crystals would react in time, or whether this interface could be grown. Other faces, endings or oxygen contents can give very different values."], "caution": "Some of these results are doubtful; see the notes after them.", "substrate": {"formula": "InBr", "space_group": "Cmcm", "lattice_lengths_A": [4.499, 12.216, 4.54], "face": "(010)", "cells_in_the_ending": 1, "outer_planes_before_relaxing": "In, Br at 0.6 Å, Br at 3.0 Å", "on_the_relaxed_bare_face": "each element's outermost atom lies at a depth of 0.0 Å for In and 0.6 Å for Br", "hse06_gap_eV": 1.31, "r2scan_rvv10_gap_without_spin_orbit_coupling_eV": 1.1, "spin_orbit_coupling_included": true, "bare_ionisation_energy_eV": 4.47, "bare_electron_affinity_eV": 3.16}, "film": {"formula": "HoRh", "space_group": "Pm-3m", "lattice_lengths_A": [3.374, 3.374, 3.374], "face": "(110)", "cells_in_the_ending": 1, "outer_planes_before_relaxing": "HoRh, HoRh at 2.4 Å", "on_the_relaxed_bare_face": "each element's outermost atom lies at a depth of 0.0 Å for Ho and 0.4 Å for Rh", "note": "The lattice lengths are the unstrained crystal's, and the bare levels the strained film's.", "bare_work_function_eV": 3.71}, "fit": "4 cells of HoRh(110) on 3 of InBr(010), with [1-10] along [001], in 61.3 Å² and 88 atoms; the film is strained by +0.0% and −4.9% in the plane and +2.8% along its normal", "values": {"electron_barrier_eV": 0.09, "hole_barrier_eV": 1.22, "work_of_separation_J_per_m2": 1.38, "shortest_distance_across_A": 2.58, "interface_dipole_eV": 0.46}, "standard_errors": {"electron_barrier_eV": 0.2, "hole_barrier_eV": 0.2, "interface_dipole_eV": 0.2}, "definitions": {"electron_barrier_eV": "The substrate's conduction edge less the Fermi level.", "hole_barrier_eV": "The Fermi level less the substrate's valence edge.", "work_of_separation_J_per_m2": "The energy to part the interface into two relaxed slabs, with the film still strained.", "shortest_distance_across_A": "The shortest distance between an atom of the substrate and one of the film.", "interface_dipole_eV": "How far joining raises the film's levels against the substrate's, from where a common vacuum level puts them.", "standard_errors": "Rough allowances for tied endings, a field in a slab, charge in r²SCAN's bands or a semimetal's gap on the k-mesh. They aren't statistical, and leave out the method's own error."}, "search": ["the learned potential PET-MAD, with D3's dispersion, relaxed 32 placings, and has a work of separation of 1.40 J/m² for this one", "InBr ends, before relaxing and in one cell of its face, in In, Br at 0.6 Å, Br at 3.0 Å", "HoRh ends, before relaxing and in one cell of its face, in HoRh, HoRh at 2.4 Å", "the potential has no spin, and was given Y in place of Ho"], "other_endings": [], "bonding": "shortest distance across 2.58 Å (Rh–In, the film's atom first); contacts within 1.17 times their covalent radii and 0.7 Å of both atoms' shortest: Rh–In 4.9 per nm² at 2.58–2.61 Å, Ho–Br 6.5 per nm² at 3.07–3.12 Å", "structure": {"cell_A": [[0.0, 4.54, 0.0], [-13.497, 0.0, 0.0], [0.0, 0.0, 48.0]], "symbols": "In Br Br In In Br Br In In Br Br In In Br Br In In Br Br In In Br Br In In Br Br In In Br Br In In Br Br In In Br Br In In Br Br In In Br Br In Ho Rh Ho Rh Ho Rh Ho Rh Ho Rh Ho Rh Ho Rh Ho Rh Ho Rh Ho Rh Ho Rh Ho Rh Ho Rh Ho Rh Ho Rh Ho Rh Ho Rh Ho Rh Ho Rh Ho Rh", "substrate_atoms": 48, "positions_from_the_learned_potential_A": [[-4.5, 3.4, 6.76], [-6.75, 1.14, 7.35], [-9.0, 3.41, 9.75], [-6.75, 1.14, 10.33], [-6.75, 3.4, 12.9], [-9.0, 1.14, 13.5], [-6.75, 3.4, 15.89], [-9.0, 1.14, 16.48], [-4.5, 3.4, 19.01], [-6.75, 1.14, 19.6], [-9.0, 3.4, 22.0], [-6.75, 1.14, 22.59], [-6.66, 3.4, 24.9], [-8.97, 1.12, 25.96], [-6.52, 3.38, 27.94], [-8.48, 1.11, 28.85], [-13.5, 3.4, 6.76], [-2.25, 1.14, 7.35], [-4.5, 3.41, 9.75], [-2.25, 1.14, 10.33], [-2.25, 3.4, 12.9], [-4.5, 1.14, 13.5], [-2.25, 3.4, 15.89], [-4.5, 1.14, 16.48], [-0.0, 3.4, 19.01], [-2.25, 1.14, 19.6], [-4.5, 3.4, 22.0], [-2.25, 1.14, 22.59], [-2.2, 3.4, 24.9], [-4.48, 1.12, 25.64], [-2.46, 3.39, 27.93], [-4.48, 1.11, 28.74], [-9.0, 3.4, 6.76], [-11.25, 1.14, 7.35], [-13.5, 3.41, 9.75], [-11.25, 1.14, 10.33], [-11.25, 3.4, 12.9], [-13.5, 1.14, 13.5], [-11.25, 3.4, 15.89], [-13.5, 1.14, 16.48], [-9.0, 3.4, 19.01], [-11.25, 1.14, 19.6], [-13.5, 3.4, 22.0], [-11.25, 1.14, 22.59], [-11.19, 3.39, 25.28], [-13.49, 1.12, 25.96], [-11.23, 3.4, 28.57], [-0.48, 1.11, 28.85], [-12.91, 3.37, 41.24], [-1.1, 1.09, 40.9], [-12.91, 1.1, 38.65], [-1.11, 3.37, 38.72], [-12.92, 3.37, 36.17], [-1.11, 1.1, 36.17], [-12.93, 1.1, 33.75], [-1.12, 3.37, 33.59], [-12.87, 3.37, 31.12], [-1.05, 1.1, 31.38], [-2.79, 3.37, 41.24], [-4.48, 1.09, 40.9], [-2.79, 1.1, 38.65], [-4.48, 3.37, 38.72], [-2.79, 3.37, 36.17], [-4.48, 1.1, 36.17], [-2.8, 1.1, 33.67], [-4.48, 3.37, 33.55], [-2.75, 3.37, 30.95], [-4.49, 1.09, 31.33], [-6.16, 3.37, 41.24], [-7.85, 1.09, 40.9], [-6.16, 1.1, 38.65], [-7.85, 3.37, 38.72], [-6.17, 3.37, 36.17], [-7.85, 1.1, 36.17], [-6.16, 1.1, 33.67], [-7.84, 3.37, 33.59], [-6.21, 3.37, 30.96], [-7.92, 1.1, 31.38], [-9.54, 3.37, 41.24], [-11.23, 1.09, 40.9], [-9.54, 1.1, 38.65], [-11.23, 3.37, 38.72], [-9.54, 3.37, 36.17], [-11.23, 1.1, 36.17], [-9.53, 1.1, 33.75], [-11.23, 3.37, 33.67], [-9.6, 3.37, 31.12], [-11.23, 1.1, 31.6]], "relaxed_positions_A": [[-4.5, 3.4, 6.76], [-6.75, 1.14, 7.35], [-9.0, 3.41, 9.75], [-6.75, 1.14, 10.33], [-6.75, 3.4, 12.9], [-9.0, 1.14, 13.5], [-6.75, 3.4, 15.89], [-9.0, 1.14, 16.48], [-4.5, 3.4, 19.01], [-6.75, 1.14, 19.6], [-9.0, 3.4, 22.0], [-6.75, 1.14, 22.59], [-6.68, 3.4, 24.97], [-8.95, 1.12, 25.83], [-6.52, 3.38, 27.98], [-8.57, 1.11, 28.88], [-13.5, 3.4, 6.76], [-2.25, 1.14, 7.35], [-4.5, 3.41, 9.75], [-2.25, 1.14, 10.33], [-2.25, 3.4, 12.9], [-4.5, 1.14, 13.5], [-2.25, 3.4, 15.89], [-4.5, 1.14, 16.48], [0.0, 3.4, 19.01], [-2.25, 1.14, 19.6], [-4.5, 3.4, 22.0], [-2.25, 1.14, 22.59], [-2.2, 3.41, 24.97], [-4.48, 1.12, 25.57], [-2.45, 3.38, 27.98], [-4.48, 1.11, 28.79], [-9.0, 3.4, 6.76], [-11.25, 1.14, 7.35], [-13.5, 3.41, 9.75], [-11.25, 1.14, 10.33], [-11.25, 3.4, 12.9], [-13.5, 1.14, 13.5], [-11.25, 3.4, 15.89], [-13.5, 1.14, 16.48], [-9.0, 3.4, 19.01], [-11.25, 1.14, 19.6], [-13.5, 3.4, 22.0], [-11.25, 1.14, 22.59], [-11.2, 3.39, 25.32], [-13.51, 1.12, 25.81], [-11.23, 3.38, 28.5], [-0.39, 1.11, 28.88], [-12.92, 3.37, 41.19], [-1.11, 1.1, 40.85], [-12.92, 1.1, 38.59], [-1.11, 3.37, 38.67], [-12.92, 3.37, 36.12], [-1.11, 1.1, 36.12], [-12.92, 1.11, 33.73], [-1.12, 3.38, 33.62], [-12.85, 3.38, 31.16], [-1.04, 1.11, 31.41], [-2.79, 3.37, 41.19], [-4.48, 1.1, 40.85], [-2.79, 1.1, 38.59], [-4.48, 3.37, 38.67], [-2.8, 3.37, 36.12], [-4.48, 1.1, 36.12], [-2.8, 1.11, 33.66], [-4.48, 3.38, 33.59], [-2.76, 3.38, 31.03], [-4.48, 1.11, 31.37], [-6.17, 3.37, 41.19], [-7.86, 1.1, 40.85], [-6.17, 1.1, 38.59], [-7.86, 3.37, 38.67], [-6.17, 3.37, 36.12], [-7.86, 1.1, 36.12], [-6.17, 1.11, 33.66], [-7.84, 3.38, 33.62], [-6.21, 3.38, 31.03], [-7.93, 1.11, 31.4], [-9.54, 3.37, 41.19], [-11.23, 1.1, 40.85], [-9.54, 1.1, 38.59], [-11.23, 3.37, 38.67], [-9.54, 3.37, 36.12], [-11.23, 1.1, 36.12], [-9.54, 1.11, 33.72], [-11.23, 3.38, 33.71], [-9.61, 3.38, 31.16], [-11.23, 1.11, 31.59]], "largest_force_eV_per_A": 0.022}, "notes_on_the_results": {"warnings": ["The Fermi level has reached r²SCAN's own conduction band, whose carriers hold it back, so the barriers are less sure. The edges are read just behind the relaxed atoms."]}, "run_times": ["structure search with the learned potential PET-MAD and D3 (88 atoms): 90 s on 16 vCPUs (AMD EPYC).", "r²SCAN+rVV10 potentials and edges of a bulk crystal in our DFT code (4 atoms): 7 s on 16 vCPUs (AMD EPYC).", "HSE06 band edges of a bulk crystal in our DFT code (4 atoms): 8 s on 16 vCPUs (AMD EPYC).", "r²SCAN+rVV10 relaxation of a slab in our DFT code, 3 runs (40 to 88 atoms): 44 to 466 s each on 16 vCPUs (Intel Xeon).", "r²SCAN+rVV10 single point of a slab in our DFT code (88 atoms): 191 s on 60 vCPUs (AMD EPYC).", "r²SCAN+rVV10 single point of a slab in our DFT code, 2 runs (40 to 48 atoms): 84 to 171 s each on 16 vCPUs (Intel Xeon)."]}